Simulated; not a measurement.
{"formula": "RaLa2PdO5", "space_group": "P4/mbm", "property": "effective masses", "method": {"name": "r²SCAN without spin–orbit coupling or phonons, as the bare bands' conductivity masses, averaged over each edge's carriers at 300 K", "program": "The DFT code and BoltzTraP2 26.3.1"}, "notes": ["A carrier's mass is the harmonic mean over directions.", "The distance to the next band is the least at one k-point, among the states within 0.1 eV of the edge.", "Spin–orbit coupling on its heavy atoms can change the masses markedly.", "Coordinates of k are in the reciprocal axes of the conventional cell.", "The remaining notes are on the crystal's structure and ground state.", "Nearly all the compounds of Ra from which the hull is built are copies of like elements' compounds, so a missing competing phase is likelier than usual.", "In our tests on compounds of Rh, Ir, Pd, Pt or Au with oxygen or a halogen, the gap in r²SCAN was typically 30 to 50% narrower than HSE06's, which may itself be too wide."], "caution": "Some of these results are doubtful; see the notes after them.", "values": {"electron_mass_mₑ": 7.5, "electron_masses_by_direction_mₑ": {"in the ab plane": 5.8, "along c": 18}, "electron_density_of_states_mass_mₑ": 22, "effective_density_of_conduction_states_at_300_K_per_cm3": 2.6e+21, "conduction_bottom_at": "near k = (0.29, 0.24, 0.5)", "distance_to_the_next_conduction_band_eV": 0.0, "hole_mass_mₑ": 3.5, "hole_masses_by_direction_mₑ": {"in the ab plane": 7.2, "along c": 1.7}, "hole_density_of_states_mass_mₑ": 6.4, "effective_density_of_valence_states_at_300_K_per_cm3": 4.1e+20, "valence_top_at": "Z", "distance_to_the_next_valence_band_eV": 0.0}, "structure": {"cell": {"a": 6.926, "c": 5.981}, "sites": [["Ra", "2a", 0, 0, 0], ["La", "4h", 0.1752, 0.6752, 0.5], ["Pd", "2d", 0, 0.5, 0], ["O", "2b", 0, 0, 0.5], ["O", "8k", 0.3603, 0.8603, 0.2474]], "relaxed_in": "r²SCAN", "starting_structure": "a guess, made by putting other elements into another crystal's structure, with its cell estimated from like compounds, by learned potentials and a fit to DFT's volumes"}, "ground_state": {"method": "r²SCAN", "program": "dft", "energy_above_hull_meV_per_atom": 0, "magnetic_order": "none"}, "notes_on_the_results": {"on_the_method": {"known_error": "We have no test on bands as narrow as its electrons' and holes', whose masses depend strongly on the functional, and whose real carriers often hop as small polarons."}}, "run_times": {"this_property": ["r²SCAN single point with band energies, 2 runs (18 atoms, 36 k-points): 22 s (bands at 1 k-point) and 34 s (bands at 30 k-points) on 4 vCPUs (Intel Xeon).", "r²SCAN single point with band energies, 4 runs (18 atoms, 36 k-points): from 21 s (bands at 253 k-points) to 34 s (bands at 320 k-points) on 16 vCPUs, summing to 1.9 min.", "BoltzTraP2, band interpolation and Boltzmann transport (18 atoms, 8 bands, 406 irreducible k-points): 5 s on 4 vCPUs (AMD EPYC).", "Together these used 35 vCPU-minutes."]}}